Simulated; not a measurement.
{"formula": "Cs2NaGdSb2", "space_group": "Ibam", "property": "effective masses", "method": {"name": "r²SCAN+rVV10 without spin–orbit coupling or phonons, as the bare bands' conductivity masses, averaged over each edge's carriers at 300 K", "program": "The DFT code and BoltzTraP2 26.3.1", "known_error": "We have no test on magnets, whose masses depend strongly on the functional."}, "notes": ["A carrier's mass is the harmonic mean over directions.", "The distance to the next band is the least at one k-point, among the states within 0.1 eV of the edge.", "The masses are averaged over magnetic domains.", "Spin–orbit coupling on its heavy atoms can change the masses markedly.", "The moments are held in their order, which a real crystal may have lost at 300 K. Another order, even of nearly the same energy, can halve or double a heavy mass.", "The remaining notes are on the crystal's structure and ground state.", "The gap in r²SCAN+rVV10 is typically 20 to 30% too narrow, by our tests.", "r²SCAN+rVV10 can choose the wrong magnetic order, or give one to a crystal that really has none."], "values": {"electron_mass_mₑ": 2.1, "electron_masses_by_direction_mₑ": {"along c": 1.2, "along a": 2.0, "along b": 10}, "electron_density_of_states_mass_mₑ": 1.9, "effective_density_of_conduction_states_at_300_K_per_cm3": 6.5e+19, "distance_to_the_next_conduction_band_of_its_spin_eV": 0.0, "hole_mass_mₑ": 1.1, "hole_masses_by_direction_mₑ": {"along c": 0.69, "along a": 0.92, "along b": 16}, "hole_density_of_states_mass_mₑ": 2.0, "effective_density_of_valence_states_at_300_K_per_cm3": 6.9e+19, "distance_to_the_next_valence_band_of_its_spin_eV": 0.14}, "structure": {"cell": {"a": 7.6, "b": 17.305, "c": 7.606}, "sites": [["Cs", "8j", 0.2165, 0.1797, 0], ["Na", "4a", 0, 0, 0.25], ["Gd", "4b", 0.5, 0, 0.25], ["Sb", "8j", 0.229, 0.4053, 0]], "relaxed_in": "r²SCAN+rVV10", "starting_structure": "a guess, made by putting other elements into another crystal's structure, and relaxing or resizing it with learned potentials"}, "ground_state": {"method": "r²SCAN+rVV10", "program": "dft", "energy_above_hull_meV_per_atom": 0, "magnetic_order": "antiferromagnetic"}, "notes_on_the_results": {"notes": ["The magnetic cell is twice as large as the crystal's primitive cell. That folds the bands, so the next band can be the same one, brought from another wavevector."]}, "run_times": {"this_property": ["r²SCAN+rVV10 single point with band energies, 6 runs (24 atoms, 64 k-points, spin-polarised): from 73 s (bands at 21 k-points) to 8.3 min (bands at 320 k-points) on 16 vCPUs, summing to 25 min.", "BoltzTraP2, band interpolation and Boltzmann transport (24 atoms, 38 bands, 422 irreducible k-points): 25 s on 4 vCPUs (AMD EPYC).", "Together these used 6.7 vCPU-hours."]}}